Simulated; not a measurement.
{"material": "P6₃/mmc MoSe₂(0001) on P-4m2 InGaP₂(112) [zincblende (110)]", "family": "junctions of semiconductors and insulators", "design": {"substrate": "InGaP2", "film": "MoSe2", "fit": 1}, "method": "One abrupt interface between two stoichiometric slabs in vacuum, at 0 K, with the film strained to the substrate. Indices are on the axes of each space group's standard setting. Each crystal was relaxed beforehand in r²SCAN+rVV10 in VASP. The learned potential PET-MAD ranked its faces and endings, and with D3 chose the arrangement, and but for magnetic metals and some other magnets set the film's thinning and inner displacements and each slab's far face, which DFT holds as they are. r²SCAN+rVV10 in our DFT code (PAW, 480 eV, dipole correction) relaxed up to 6 Å on each side of the interface, and the same atoms of each slab alone, for up to three pairs of endings. The values are those of the pair with the highest work of separation less the cost of its two cuts, which is the potential's less what the bare slabs gain in DFT. Band edges are those of the unstrained bulk crystals in HSE06, plus any spin–orbit shift from r²SCAN in VASP, lined up by the atoms' potentials in each slab's middle, and followed to the interface along any field there.", "check_against_measurements": {"summary": "The valence offsets were compared with published measurements on 103 pairs, whatever face was measured, and the conduction offsets on 40, many of them derived from measured gaps. They were 0.91 and 0.93 eV off (root mean square). Half of the valence offsets were within 0.38 eV, but 19 missed by over 1 eV, and the worst by 3.9 eV. Sorted afterwards, those with a face that is said to be made neutral by a partly filled plane, or with a warning of a field, did no better than predicting no change, and those with a gap of over 6 eV were about 1.2 eV off. The work and the dipole are unchecked. About a fifth of the library was added after this comparison: most of its magnets, ordered alloys and semimetals, every crystal of over 24 atoms, and those with Pr, Nd or a noble gas.", "properties": {"valence offset": {"bar": "missed, with a mean error in a change of 0.92 eV, against a bar of 0.35 and 1.76 for predicting no change", "least_change_taken_as_resolved": "0.95 eV"}, "conduction offset": {"bar": "missed, with a mean error in a change of 0.70 eV, against a bar of 0.35 and 1.42 for predicting no change", "least_change_taken_as_resolved": "0.95 eV"}}}, "warnings": ["InGaP₂ is a small ordered cell, which stands for a crystal whose mixed atoms are usually disordered. Its gap and band edges may differ from a random one's by a few tenths of an eV.", "Nothing tests how far the two crystals would react in time, or whether this interface could be grown. Other faces, endings or oxygen contents can give very different values."], "substrate": {"formula": "InGaP2", "space_group": "P-4m2", "lattice_lengths_A": [3.985, 3.985, 5.709], "face": "(112)", "cells_in_the_ending": 1, "outer_planes_before_relaxing": "InGaP₂, InGaP₂ at 2.1 Å", "on_the_relaxed_bare_face": "each element's outermost atom lies at a depth of 0.0 Å for P, 0.7 Å for In and 0.8 Å for Ga", "hse06_gap_eV": 1.78, "r2scan_rvv10_gap_without_spin_orbit_coupling_eV": 1.39, "spin_orbit_coupling_included": true, "bare_ionisation_energy_eV": 5.57, "bare_electron_affinity_eV": 3.79}, "film": {"formula": "MoSe2", "space_group": "P6_3/mmc", "lattice_lengths_A": [3.31, 3.31, 13.126], "face": "(0001)", "cells_in_the_ending": 1, "outer_planes_before_relaxing": "Se, Mo at 1.7 Å", "on_the_relaxed_bare_face": "each element's outermost atom lies at a depth of 0.0 Å for Se and 1.7 Å for Mo", "note": "The lattice lengths are the unstrained crystal's, and the bare levels the strained film's.", "hse06_gap_eV": 1.4, "r2scan_rvv10_gap_without_spin_orbit_coupling_eV": 1.0, "spin_orbit_coupling_included": true, "bare_ionisation_energy_eV": 5.29, "bare_electron_affinity_eV": 3.89}, "fit": "10 cells of MoSe₂(0001) on 2 of InGaP₂(112), with [1-100] along [1-10], in 90.4 Å² and 208 atoms; the film is strained by −1.7% and −3.1% in the plane and +1.6% along its normal", "values": {"valence_offset_eV": 0.22, "conduction_offset_eV": -0.16, "work_of_separation_J_per_m2": 0.27, "shortest_distance_across_A": 3.4, "interface_dipole_eV": -0.07, "alignment": "straddling (type I), with the lower conduction edge in MoSe₂ and the higher valence edge in MoSe₂"}, "standard_errors": {}, "definitions": {"valence_offset_eV": "The film's valence edge less the substrate's.", "conduction_offset_eV": "The film's conduction edge less the substrate's.", "work_of_separation_J_per_m2": "The energy to part the interface into two relaxed slabs, with the film still strained.", "shortest_distance_across_A": "The shortest distance between an atom of the substrate and one of the film.", "interface_dipole_eV": "How far joining raises the film's levels against the substrate's, from where a common vacuum level puts them."}, "search": ["the learned potential PET-MAD, with D3's dispersion, relaxed 32 placings, and has a work of separation of 0.33 J/m² for this one", "InGaP₂ ends, before relaxing and in one cell of its face, in InGaP₂, InGaP₂ at 2.1 Å", "MoSe₂ ends, before relaxing and in one cell of its face, in Se, Mo at 1.7 Å", "InGaP₂'s indices are on its ordered cell's axes, and its (112) is the (110) face of its parent zincblende"], "other_endings": [], "bonding": "shortest distance across 3.40 Å (Se–P, the film's atom first); contacts within 1.17 times their covalent radii and 0.7 Å of both atoms' shortest: none", "structure": {"cell_A": [[5.635, 0.0, 0.0], [0.0, 16.044, 0.0], [0.0, 0.0, 60.48]], "symbols": "P In Ga P P In Ga P P In Ga P P In Ga P P In Ga P P In Ga P P In Ga P P In Ga P P In Ga P P In Ga P P In Ga P P In Ga P P In Ga P P In Ga P P In Ga P P In Ga P P In Ga P P In Ga P P In Ga P P In Ga P P In Ga P P In Ga P Se Mo Se Se Mo Se Se Mo Se Se Mo Se Se Mo Se Se Mo Se Se Mo Se Se Mo Se Se Mo Se Se Mo Se Se Mo Se Se Mo Se Se Mo Se Se Mo Se Se Mo Se Se Mo Se Se Mo Se Se Mo Se Se Mo Se Se Mo Se Se Mo Se Se Mo Se Se Mo Se Se Mo Se Se Mo Se Se Mo Se Se Mo Se Se Mo Se Se Mo Se Se Mo Se Se Mo Se Se Mo Se Se Mo Se Se Mo Se Se Mo Se Se Mo Se Se Mo Se Se Mo Se Se Mo Se Se Mo Se", "substrate_atoms": 88, "positions_from_the_learned_potential_A": [[4.18, 1.66, 6.8], [5.26, 3.82, 7.46], [5.23, 7.75, 7.52], [3.95, 5.89, 6.95], [1.4, 7.71, 9.01], [2.82, 1.78, 8.97], [2.81, 5.79, 9.05], [1.41, 3.87, 9.19], [4.22, 5.73, 10.99], [5.62, 7.84, 11.12], [5.62, 3.8, 11.12], [4.18, 1.89, 11.14], [1.41, 3.74, 13.01], [2.82, 5.83, 13.1], [2.82, 1.82, 13.1], [1.41, 7.92, 13.18], [4.23, 1.76, 15.02], [-0.0, 3.85, 15.1], [-0.0, 7.86, 15.1], [4.23, 5.95, 15.19], [1.41, 7.8, 17.02], [2.82, 1.87, 17.11], [2.82, 5.89, 17.11], [1.41, 3.97, 17.19], [4.23, 5.83, 19.03], [-0.0, 7.92, 19.11], [-0.0, 3.91, 19.11], [4.23, 1.99, 19.2], [1.41, 3.85, 21.03], [2.82, 5.94, 21.12], [2.82, 1.93, 21.12], [1.41, 0.01, 21.2], [4.19, 1.85, 23.05], [5.62, 3.93, 23.09], [5.63, 7.97, 23.1], [4.23, 6.04, 23.21], [1.43, 7.89, 25.03], [2.83, 1.95, 25.21], [2.83, 5.98, 25.15], [1.43, 4.06, 25.18], [3.98, 5.87, 27.23], [5.31, 15.97, 26.89], [5.28, 4.03, 26.67], [4.19, 2.12, 27.35], [4.18, 9.68, 6.8], [5.26, 11.84, 7.46], [5.23, 15.77, 7.52], [3.95, 13.91, 6.95], [1.4, 15.73, 9.01], [2.82, 9.8, 8.97], [2.81, 13.81, 9.05], [1.41, 11.9, 9.19], [4.22, 13.75, 10.99], [5.62, 15.86, 11.12], [5.62, 11.82, 11.12], [4.18, 9.91, 11.14], [1.41, 11.76, 13.01], [2.82, 13.86, 13.1], [2.82, 9.84, 13.1], [1.41, 15.95, 13.18], [4.23, 9.78, 15.02], [-0.0, 11.88, 15.1], [-0.0, 15.89, 15.1], [4.23, 13.97, 15.19], [1.41, 15.83, 17.02], [2.82, 9.9, 17.11], [2.82, 13.91, 17.11], [1.41, 11.99, 17.19], [4.23, 13.85, 19.03], [-0.0, 15.94, 19.11], [-0.0, 11.93, 19.11], [4.23, 10.01, 19.2], [1.41, 11.87, 21.03], [2.82, 13.96, 21.12], [2.82, 9.95, 21.12], [1.41, 8.03, 21.2], [4.2, 9.88, 23.05], [5.62, 11.96, 23.09], [5.63, 15.99, 23.12], [4.22, 14.06, 23.21], [1.4, 15.91, 25.06], [2.83, 9.98, 25.21], [2.83, 14.01, 25.15], [1.43, 12.08, 25.18], [3.98, 13.87, 27.22], [5.31, 7.94, 26.8], [5.29, 12.03, 26.69], [4.2, 10.1, 27.35], [4.73, 7.87, 53.68], [0.04, 6.27, 52.0], [4.73, 7.87, 50.33], [0.02, 6.26, 47.03], [4.71, 7.87, 45.34], [0.01, 6.26, 43.66], [4.71, 7.87, 40.37], [0.02, 6.26, 38.68], [4.71, 7.87, 37.0], [0.01, 6.27, 33.7], [4.7, 7.87, 32.02], [0.02, 6.26, 30.34], [4.73, 11.08, 53.68], [0.04, 9.47, 52.0], [4.73, 11.08, 50.33], [0.02, 9.47, 47.03], [4.71, 11.08, 45.34], [0.01, 9.47, 43.66], [4.71, 11.08, 40.37], [0.02, 9.47, 38.68], [4.71, 11.08, 37.0], [0.01, 9.47, 33.7], [4.69, 11.08, 32.03], [0.02, 9.47, 30.36], [1.91, 9.48, 53.68], [2.86, 7.87, 52.0], [1.91, 9.47, 50.33], [2.83, 7.87, 47.03], [1.89, 9.47, 45.34], [2.83, 7.87, 43.66], [1.89, 9.47, 40.37], [2.84, 7.87, 38.68], [1.89, 9.47, 37.0], [2.83, 7.87, 33.7], [1.89, 9.47, 32.03], [2.83, 7.87, 30.33], [4.73, 14.29, 53.68], [0.04, 12.68, 52.0], [4.73, 14.29, 50.33], [0.02, 12.68, 47.03], [4.71, 14.28, 45.34], [0.01, 12.68, 43.66], [4.71, 14.29, 40.37], [0.02, 12.68, 38.68], [4.71, 14.28, 37.0], [5.62, 12.68, 33.72], [4.69, 14.29, 32.03], [0.0, 12.68, 30.35], [1.91, 12.68, 53.68], [2.86, 11.08, 52.0], [1.91, 12.68, 50.33], [2.83, 11.08, 47.03], [1.89, 12.68, 45.34], [2.83, 11.08, 43.66], [1.89, 12.68, 40.37], [2.84, 11.08, 38.68], [1.89, 12.68, 37.0], [2.82, 11.08, 33.71], [1.86, 12.68, 32.05], [2.81, 11.1, 30.35], [4.73, 1.45, 53.68], [0.04, 15.89, 52.0], [4.73, 1.45, 50.33], [0.02, 15.89, 47.03], [4.71, 1.45, 45.34], [0.01, 15.89, 43.66], [4.71, 1.45, 40.37], [0.02, 15.89, 38.68], [4.71, 1.45, 37.0], [5.62, 15.89, 33.72], [4.69, 1.45, 32.03], [0.0, 15.89, 30.34], [1.91, 15.89, 53.68], [2.86, 14.29, 52.0], [1.91, 15.89, 50.33], [2.83, 14.28, 47.03], [1.89, 15.89, 45.34], [2.83, 14.29, 43.66], [1.89, 15.89, 40.37], [2.84, 14.28, 38.68], [1.89, 15.89, 37.0], [2.82, 14.29, 33.72], [1.86, 15.89, 32.06], [2.8, 14.3, 30.38], [4.73, 4.66, 53.68], [0.04, 3.06, 52.0], [4.73, 4.66, 50.33], [0.02, 3.05, 47.03], [4.71, 4.66, 45.34], [0.01, 3.05, 43.66], [4.71, 4.66, 40.37], [0.02, 3.05, 38.68], [4.71, 4.66, 37.0], [5.63, 3.06, 33.71], [4.7, 4.66, 32.02], [0.01, 3.06, 30.36], [1.91, 3.06, 53.68], [2.86, 1.45, 52.0], [1.91, 3.06, 50.33], [2.83, 1.45, 47.03], [1.89, 3.05, 45.34], [2.83, 1.45, 43.66], [1.89, 3.06, 40.37], [2.84, 1.45, 38.68], [1.89, 3.05, 37.0], [2.82, 1.45, 33.72], [1.87, 3.06, 32.05], [2.8, 1.44, 30.37], [1.91, 6.27, 53.68], [2.86, 4.66, 52.0], [1.91, 6.27, 50.33], [2.83, 4.66, 47.03], [1.89, 6.26, 45.34], [2.83, 4.66, 43.66], [1.89, 6.26, 40.37], [2.84, 4.66, 38.68], [1.89, 6.26, 37.0], [2.83, 4.67, 33.71], [1.89, 6.27, 32.02], [2.82, 4.64, 30.35]], "relaxed_positions_A": [[4.18, 1.66, 6.8], [5.26, 3.82, 7.46], [5.23, 7.75, 7.52], [3.95, 5.89, 6.95], [1.4, 7.71, 9.01], [2.82, 1.78, 8.97], [2.81, 5.79, 9.05], [1.41, 3.87, 9.19], [4.22, 5.73, 10.99], [5.62, 7.84, 11.12], [5.62, 3.8, 11.12], [4.18, 1.89, 11.14], [1.41, 3.74, 13.01], [2.82, 5.83, 13.1], [2.82, 1.82, 13.1], [1.41, 7.92, 13.18], [4.23, 1.76, 15.02], [0.0, 3.85, 15.1], [0.0, 7.86, 15.1], [4.23, 5.95, 15.19], [1.41, 7.8, 17.02], [2.82, 1.87, 17.11], [2.82, 5.89, 17.11], [1.41, 3.97, 17.19], [4.23, 5.83, 19.03], [0.0, 7.92, 19.11], [0.0, 3.91, 19.11], [4.23, 1.99, 19.2], [1.41, 3.85, 21.03], [2.82, 5.94, 21.12], [2.82, 1.93, 21.12], [1.41, 0.01, 21.2], [4.19, 1.85, 23.06], [5.62, 3.93, 23.1], [5.63, 7.97, 23.1], [4.24, 6.04, 23.2], [1.43, 7.89, 25.02], [2.83, 1.95, 25.22], [2.84, 5.99, 25.14], [1.44, 4.07, 25.18], [3.96, 5.87, 27.22], [5.28, 15.96, 26.86], [5.26, 4.03, 26.64], [4.19, 2.12, 27.37], [4.18, 9.68, 6.8], [5.26, 11.84, 7.46], [5.23, 15.77, 7.52], [3.95, 13.91, 6.95], [1.4, 15.73, 9.01], [2.82, 9.8, 8.97], [2.81, 13.81, 9.05], [1.41, 11.9, 9.19], [4.22, 13.75, 10.99], [5.62, 15.86, 11.12], [5.62, 11.82, 11.12], [4.18, 9.91, 11.14], [1.41, 11.76, 13.01], [2.82, 13.86, 13.1], [2.82, 9.84, 13.1], [1.41, 15.95, 13.18], [4.23, 9.78, 15.02], [0.0, 11.88, 15.1], [0.0, 15.89, 15.1], [4.23, 13.97, 15.19], [1.41, 15.83, 17.02], [2.82, 9.9, 17.11], [2.82, 13.91, 17.11], [1.41, 11.99, 17.19], [4.23, 13.85, 19.03], [0.0, 15.94, 19.11], [0.0, 11.93, 19.11], [4.23, 10.01, 19.2], [1.41, 11.87, 21.03], [2.82, 13.96, 21.12], [2.82, 9.95, 21.12], [1.41, 8.03, 21.2], [4.19, 9.88, 23.06], [5.62, 11.96, 23.1], [5.63, 16.0, 23.11], [4.23, 14.07, 23.2], [1.4, 15.91, 25.05], [2.83, 9.98, 25.22], [2.83, 14.02, 25.14], [1.43, 12.09, 25.18], [3.96, 13.86, 27.22], [5.29, 7.94, 26.79], [5.27, 12.03, 26.65], [4.2, 10.11, 27.37], [4.72, 7.87, 53.68], [0.02, 6.27, 52.0], [4.71, 7.87, 50.33], [0.0, 6.26, 47.03], [4.69, 7.87, 45.34], [-0.0, 6.26, 43.66], [4.7, 7.87, 40.37], [0.01, 6.26, 38.68], [4.7, 7.87, 36.99], [0.01, 6.27, 33.73], [4.7, 7.87, 32.04], [0.02, 6.27, 30.37], [4.72, 11.08, 53.68], [0.02, 9.48, 52.0], [4.71, 11.08, 50.33], [0.0, 9.47, 47.03], [4.69, 11.08, 45.34], [-0.0, 9.47, 43.66], [4.7, 11.08, 40.37], [0.01, 9.47, 38.68], [4.7, 11.08, 36.99], [0.0, 9.47, 33.73], [4.69, 11.08, 32.05], [0.02, 9.47, 30.38], [1.9, 9.48, 53.68], [2.84, 7.87, 52.0], [1.9, 9.48, 50.33], [2.82, 7.87, 47.03], [1.87, 9.47, 45.34], [2.82, 7.87, 43.66], [1.88, 9.47, 40.37], [2.82, 7.87, 38.68], [1.88, 9.47, 36.99], [2.83, 7.87, 33.74], [1.89, 9.48, 32.06], [2.82, 7.87, 30.36], [4.72, 14.29, 53.68], [0.02, 12.68, 52.0], [4.71, 14.29, 50.33], [0.0, 12.68, 47.03], [4.69, 14.29, 45.34], [-0.0, 12.68, 43.66], [4.7, 14.29, 40.37], [0.01, 12.68, 38.68], [4.7, 14.29, 36.99], [5.62, 12.68, 33.74], [4.68, 14.28, 32.05], [0.01, 12.68, 30.37], [1.9, 12.69, 53.68], [2.84, 11.08, 52.0], [1.9, 12.68, 50.33], [2.82, 11.08, 47.03], [1.87, 12.68, 45.34], [2.82, 11.08, 43.66], [1.88, 12.68, 40.37], [2.82, 11.08, 38.68], [1.88, 12.68, 36.99], [2.82, 11.08, 33.75], [1.87, 12.68, 32.07], [2.81, 11.09, 30.38], [4.72, 1.45, 53.68], [0.02, 15.89, 52.0], [4.71, 1.45, 50.33], [0.0, 15.89, 47.03], [4.69, 1.45, 45.34], [-0.0, 15.89, 43.66], [4.7, 1.45, 40.37], [0.01, 15.89, 38.68], [4.7, 1.45, 36.99], [5.62, 15.89, 33.74], [4.68, 1.45, 32.05], [0.0, 15.89, 30.38], [1.9, 15.89, 53.68], [2.84, 14.29, 52.0], [1.9, 15.89, 50.33], [2.82, 14.29, 47.03], [1.87, 15.89, 45.34], [2.82, 14.29, 43.66], [1.88, 15.89, 40.37], [2.82, 14.29, 38.68], [1.88, 15.89, 36.99], [2.82, 14.28, 33.76], [1.87, 15.89, 32.08], [2.79, 14.29, 30.39], [4.72, 4.66, 53.68], [0.02, 3.06, 52.0], [4.71, 4.66, 50.33], [0.0, 3.05, 47.03], [4.69, 4.66, 45.34], [-0.0, 3.06, 43.66], [4.7, 4.66, 40.37], [0.01, 3.06, 38.68], [4.7, 4.66, 36.99], [5.63, 3.06, 33.74], [4.69, 4.66, 32.05], [0.01, 3.06, 30.38], [1.9, 3.06, 53.68], [2.84, 1.45, 52.0], [1.9, 3.06, 50.33], [2.82, 1.45, 47.03], [1.87, 3.05, 45.34], [2.82, 1.45, 43.66], [1.88, 3.06, 40.37], [2.82, 1.45, 38.68], [1.88, 3.06, 36.99], [2.82, 1.45, 33.76], [1.88, 3.05, 32.07], [2.8, 1.44, 30.39], [1.9, 6.27, 53.68], [2.84, 4.66, 52.0], [1.9, 6.27, 50.33], [2.82, 4.66, 47.03], [1.87, 6.26, 45.34], [2.82, 4.66, 43.66], [1.88, 6.26, 40.37], [2.82, 4.66, 38.68], [1.88, 6.26, 36.99], [2.83, 4.66, 33.74], [1.89, 6.26, 32.05], [2.81, 4.65, 30.37]], "largest_force_eV_per_A": 0.063}, "run_times": ["structure search with the learned potential PET-MAD and D3 (208 atoms): 386 s on 16 vCPUs (AMD EPYC).", "r²SCAN+rVV10 potentials and edges of a bulk crystal in our DFT code, 2 runs (4 to 6 atoms): 5 s each on 16 vCPUs (AMD EPYC).", "HSE06 band edges of a bulk crystal in our DFT code, 2 runs (4 to 6 atoms): 8 to 9 s each on 16 vCPUs (AMD EPYC).", "r²SCAN+rVV10 relaxation of a slab in our DFT code, 3 runs (88 to 208 atoms): 104 to 829 s each on 16 vCPUs (AMD EPYC).", "r²SCAN+rVV10 single point of a slab in our DFT code, 3 runs (88 to 208 atoms): 43 to 460 s each on 16 vCPUs (AMD EPYC)."]}